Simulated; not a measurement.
{"property": "segregation of a dopant, solute or vacancy to a planar fault", "host": "GaN", "host_structure": "wurtzite", "fault": "I1 stacking fault on (0 0 0 1)", "guest": "Ge on a site of Ga, at a charge of +1", "series": ["Guests on sites of Ga at the I1 stacking fault on (0 0 0 1) in wurtzite GaN"], "definition": "A segregation energy is that of the cell with the guest at a site, less that with it at the reference, 11.3 Å from the fault's middle. A negative one means that the fault binds the guest. The cell has a uniform background of opposite charge, and no free carriers. The record is for this charge alone, which needn't be the stable one. The fault is polar: in r²SCAN an electron's potential energy steps by −0.092 eV across it, as the height rises towards the cation face. So a positive guest lies 0.092 eV higher anywhere above the fault, until free carriers screen the step. Its energies are shifted to count from the crystal on the other side, with the repeated cell's own field taken out. Every method takes r²SCAN's step, so they agree more than they otherwise would.", "method": "r²SCAN, with plane waves and PAW, in a fixed periodic cell of 216 sites, in which the faults lie 23 Å apart and the guest 11.0 Å from its images. The learned potential PET-MAD, which knows no charge, relaxed 24 starts, with the guest or its neighbours pushed off each site. r²SCAN relaxed every atom, from each ideal site, shaken and without symmetry. The plane waves faded out smoothly about a cutoff of 510 eV, with Gaussian smearing of 0.01 eV, and energies are taken to zero width. The k-mesh was 2×2×1, shifted off Γ. The DFT code's search for lower electronic states ran on each final structure, and included magnetic ones. HSE06 and PBEsol repeated the main sites as single points on r²SCAN's structures, at 480 and 480 eV. The structures were scaled by 1.000 for PBEsol, which brings the pure host to that functional's own volume. There is no spin–orbit coupling, and no vibration or temperature. Neighbours are listed out to 2.37 Å, or to 1.22 times the nearest one's distance if that is more.", "known_errors": "No segregation energy has been checked against a measurement. Wider or longer cells moved ten guests' energies by 0.003 eV (3%) on average, and at most by 0.019. A search with about three times the starts, and harder shakes, changed one of 32 cases drawn at random by over 0.01 eV: an interstitial H, by 0.08. None of those guests had a lone pair.", "segregation_energy_on_the_site_nearest_the_fault's_middle_eV": {"r2SCAN": 0.01, "HSE06": 0.009, "PBEsol": 0.011}, "agreement": "A method is within 0.01 of zero, so the sign is unsure. They span 0.002, or 20% of their mean size.", "lowest_site_near_the_fault": {"height_ang": -3.57, "segregation_energy_eV": {"r2SCAN": -0.001, "HSE06": -0.004, "PBEsol": 0.001}}, "sites": [{"height_ang": -0.98, "segregation_energy_eV": {"r2SCAN": 0.01, "HSE06": 0.009, "PBEsol": 0.011}, "r2SCAN": {"without_the_guest": {"stacking": "cubic", "neighbours_ang": "3 N at 1.946, 1 N at 1.955", "bader_charge_e": 1.66}, "neighbours_ang": "3 N at 1.880, 1 N at 1.886", "move_off_the_site_ang": 0.0, "bader_charge_e": 2.07, "gap_on_a_mesh_that_misses_the_band_edges_eV": 2.88}}, {"height_ang": 1.62, "segregation_energy_eV": {"r2SCAN": 0.083, "HSE06": 0.085, "PBEsol": 0.083}, "r2SCAN": {"without_the_guest": {"stacking": "hexagonal", "neighbours_ang": "3 N at 1.947, 1 N at 1.953", "bader_charge_e": 1.66}, "neighbours_ang": "4 N at 1.884", "move_off_the_site_ang": 0.0, "bader_charge_e": 2.06, "gap_on_a_mesh_that_misses_the_band_edges_eV": 2.86}}, {"height_ang": -3.57, "segregation_energy_eV": {"r2SCAN": -0.001, "HSE06": -0.004, "PBEsol": 0.001}, "r2SCAN": {"without_the_guest": {"stacking": "hexagonal", "neighbours_ang": "3 N at 1.946, 1 N at 1.953", "bader_charge_e": 1.67}, "neighbours_ang": "3 N at 1.881, 1 N at 1.887", "move_off_the_site_ang": 0.0, "bader_charge_e": 2.07, "gap_on_a_mesh_that_misses_the_band_edges_eV": 2.92}}, {"height_ang": 4.21, "segregation_energy_eV": {"r2SCAN": 0.095}, "r2SCAN": {"without_the_guest": {"stacking": "hexagonal", "neighbours_ang": "3 N at 1.946, 1 N at 1.953", "bader_charge_e": 1.67}, "neighbours_ang": "3 N at 1.881, 1 N at 1.886", "move_off_the_site_ang": 0.0, "bader_charge_e": 2.07, "gap_on_a_mesh_that_misses_the_band_edges_eV": 2.87}}, {"height_ang": 9.39, "segregation_energy_eV": {"r2SCAN": 0.093}, "r2SCAN": {"without_the_guest": {"stacking": "hexagonal", "neighbours_ang": "3 N at 1.946, 1 N at 1.953", "bader_charge_e": 1.67}, "neighbours_ang": "3 N at 1.881, 1 N at 1.886", "move_off_the_site_ang": 0.0, "bader_charge_e": 2.07, "gap_on_a_mesh_that_misses_the_band_edges_eV": 2.9}}, {"height_ang": -11.35, "role": "the reference", "stands_at_eV": 0.0, "r2SCAN": {"without_the_guest": {"stacking": "hexagonal", "neighbours_ang": "3 N at 1.946, 1 N at 1.953", "bader_charge_e": 1.67}, "neighbours_ang": "3 N at 1.881, 1 N at 1.886", "move_off_the_site_ang": 0.0, "bader_charge_e": 2.07, "gap_on_a_mesh_that_misses_the_band_edges_eV": 2.93}}], "clean_fault_r2SCAN": {"energy_mJ_per_m2": 25.0, "expansion_along_the_normal_ang": 0.005, "volume_for_each_site_ang3": 11.38}, "perfect_crystal_r2SCAN": {"space_group": "P6_3mc (186)", "unstrained_cell_to_which_the_indices_refer": {"a_ang": 3.184, "b_ang": 3.184, "c_ang": 5.184, "alpha": 90.0, "beta": 90.0, "gamma": 120.0}, "bulk_modulus_at_fixed_shape_and_sites_GPa": 197, "unstrained_gap_eV": 2.37}, "structures_r2SCAN": {"about": "The atoms are those nearest the guest, in Å from it, with z along the fault's normal.", "cell_ang": [[9.551, -5.514, 0.0], [0.0, 11.029, 0.0], [-1.592, 0.919, 23.334]], "at_a_height_of_-0.98_ang": ["Ge 0.000 0.000 0.000", "N 1.538 -0.888 -0.618", "N 0.000 1.776 -0.618", "N -1.538 -0.888 -0.618", "N 0.000 0.000 1.886", "Ga 1.587 -0.917 -2.618", "Ga 1.610 2.760 0.010", "Ga 3.196 0.014 0.009", "Ga -1.586 -2.775 0.010", "Ga 1.585 -2.776 0.009", "Ga -1.588 -0.917 -2.617", "Ga -3.196 0.014 0.009", "Ga -0.001 1.833 -2.618", "Ga -1.611 2.760 0.009", "Ga 0.000 -1.859 2.601", "Ga 1.610 0.929 2.601", "Ga -1.610 0.929 2.601", "N -0.001 0.000 -3.234"], "at_the_reference": ["Ge 0.000 0.000 0.000", "N -1.538 -0.888 -0.620", "N 1.538 -0.888 -0.620", "N 0.000 1.776 -0.620", "N 0.000 0.000 1.886", "Ga -1.610 -0.929 2.598", "Ga 1.610 -0.929 2.598", "Ga 0.000 1.859 2.598", "Ga 1.612 2.760 0.010", "Ga 3.196 0.016 0.010", "Ga -1.584 -2.776 0.010", "Ga 1.584 -2.776 0.010", "Ga -3.196 0.016 0.010", "Ga -1.612 2.760 0.010", "Ga -1.588 -0.917 -2.619", "Ga 1.588 -0.917 -2.619", "Ga 0.000 1.834 -2.619", "N 0.000 0.000 -3.236"]}, "run_times": ["r²SCAN relaxation of the perfect crystal, in the DFT code (4 atoms): 12 s on 8 vCPUs (AMD EPYC).", "r²SCAN relaxation of a fault, with single points of it and of the perfect crystal, in the DFT code, 2 runs (18 to 38 atoms): 34 to 127 s each on 16 vCPUs (AMD EPYC).", "a search of a guest's sites and forms on the learned potential PET-MAD (216 atoms): 137 s on 16 vCPUs (AMD EPYC).", "r²SCAN runs of the wide cell without a guest, in the DFT code, 2 runs (216 atoms): 26 to 105 s each on 16 vCPUs (AMD EPYC).", "r²SCAN relaxation and single point of a guest at one site, in the DFT code, 6 runs (216 atoms): 369 to 471 s each on 16 vCPUs (AMD EPYC).", "HSE06 single points on r²SCAN's structures, in the DFT code (216 atoms): 90 s on one H100.", "PBEsol search for the perfect crystal's volume, in the DFT code (4 atoms): 4 s on 8 vCPUs (AMD EPYC).", "PBEsol single points on r²SCAN's structures, in the DFT code, 4 runs (216 atoms): 181 to 198 s each on 16 vCPUs (AMD EPYC)."]}